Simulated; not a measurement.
{"reaction": "WOCl4 + CH3CH(CH3)OH → WO(CH3CH(CH3)O)Cl3 + HCl", "what": "Protolysis in the gas: the CH3CH(CH3)O of CH3CH(CH3)OH takes the place of Cl on W, and that leaves with its H.", "abbreviations": {"CH3CH(CH3)O": "isopropoxide"}, "about": "One reaction of two uncharged molecules in the gas. The first is a precursor for atomic layer or chemical vapour deposition, a fragment of one or the product of its earlier exchanges, and the other a co-reactant, etchant, by-product or radical that it may meet. Such reactions run where doses overlap, and are only analogues of those on a surface. The reaction was listed by rule, so the same pair may react faster in another way, and its molecules may never have been made. Each is taken as a monomer, though some, such as BH3 and many of Al's, dimerise. Formulas show which atoms are joined, and no multiple bonds.", "method": {"program": "PySCF 2.15.1, in Gaussian basis sets with density fitting. Elements beyond Kr have scalar-relativistic core potentials, and lighter ones no relativity.", "search": "The learned potential OrbMol-v2 searched each molecule's shapes, conformers and spins. It sought the path from random guesses with the bonds half made, and by drawing the free molecules together, and followed each saddle down on both sides. Isomers of one complex are taken to interconvert freely.", "structures": "The lowest few forms of each molecule and the lowest path's saddles were relaxed in ωB97X-D3(BJ), in def2-TZVP with def2-SVP on C and H. So were that path's intermediates, and the reactants' complex and the deepest one where the potential binds them by over 34 kJ/mol, in one whole spin. That functional also gave the harmonic vibrations (by finite differences), the dipoles, the Mayer bond orders and the Hirshfeld charges, whose free atoms are spherical, spin-restricted Hartree–Fock ones.", "energies": "Single points on those structures in def2-TZVPD, with no counterpoise correction. ωB97M-V is the main method, and each molecule has the spin that is lowest in it. Open shells are unrestricted, and so is a singlet saddle, pair's complex or molecule with a partly filled d shell, where ωB97X-D3(BJ) finds that lower. Those states were tested for stability only in that functional, from which the others start. The d⁰ molecules of Cr, Ru and Os were tested too, unless a doubt says otherwise, but are taken as open shells only where all four functionals prefer that by 8 kJ/mol or more, since exact exchange favours it. Other singlet molecules are restricted and untested. r²SCAN has no exact exchange, and usually puts barriers too low. Spin–orbit coupling is left out, but for the levels of free O, OH and halogen atoms, which are from separate first-order PBE0 runs in our DFT code.", "CCSD(T)": "On restricted Hartree–Fock orbitals with a frozen core, in def2-TZVPP, plus MP2's change on going to def2-QZVPP. It isn't extrapolated to a complete basis. Transition metals' outer s and p shells, and the d shells of Ga to Br and In to I, are correlated in these valence bases with no counterpoise correction, which overbinds their saddles and complexes (by up to 26 kJ/mol, or 39%, in a few tests in MP2).", "thermal_terms": "Ideal gases at 1 bar, of rigid rotors with unscaled harmonic vibrations, each in one conformer. The entropy of modes under about 100 cm⁻¹ is damped by Grimme's formula. All the methods share these terms.", "rates": "Transition-state theory from the free reactants over each saddle, with Eckart's tunnelling. That is in series with their meeting, as hard spheres 5 Å across, and with the products' parting, by detailed balance with such a meeting (or for a single product, with its falling apart at kT/h). They're forward rates, in the limit of high pressure, with any complex in a steady state. An error of 10 kJ/mol changes one eightfold at 300 °C. The shared entropies' error can be tenfold too, and isn't in the spread."}, "known_errors": ["Against measurements on small molecules, ωB97M-V missed three of our five marks. Its reaction enthalpies are off by 7 kJ/mol on average (8%) in 27 cases with no transition metal, which passed, and by 20 (24%) in 14 with one, which missed. Its 16 rates of abstraction are off threefold on average, which passed. Its 12 other rates are off twentyfold, and their changes between like cases by 106%, which missed. The worst are its only two of transition metals: Ti(NMe2)4 with NH3 is ten million times too slow, for no known reason, and Fe(CO)4 with H2, which changes spin, 20,000 times too fast. Its 20 activation energies are off by 7 kJ/mol (42%), which missed. In that order CCSD(T), which lacks that Ti case, is off by 6%, 16%, elevenfold, eightfold and 21%. Four more cases have no calculated rate. Nearly all the rates are of silanes and germanes, and none is of Mo, W, Ru, Rh or Ir, nor of an exchange between centres, a silylation, an addition to an oxo or a transfer of O.", "In 47 random cases with a rate, most of them small, a separate search from other random starts gave one over ten times higher in 1 (2%), by 300,000 times, and over ten times lower in 2.", "DFT refines only the potential's lowest saddle for a stage, unless that fails. "], "molecules": {"WOCl4": {"spin": "singlet", "reacting_bonds": ["W–Cl 2.28 Å, order 1.10"], "charges_e": ["W +0.69"], "dipole_D": 0.46, "symmetry_number": 4}, "CH3CH(CH3)OH": {"spin": "singlet", "reacting_bonds": ["H–O 0.96 Å, order 0.98"], "dipole_D": 1.7, "symmetry_number": 1}, "WO(CH3CH(CH3)O)Cl3": {"spin": "singlet", "reacting_bonds": ["W–O 1.83 Å, order 1.23"], "charges_e": ["W +0.72"], "dipole_D": 4.66, "symmetry_number": 1}, "HCl": {"spin": "singlet", "reacting_bonds": ["H–Cl 1.28 Å, order 0.99"], "dipole_D": 1.26, "symmetry_number": 1}}, "reaction_enthalpy_at_298_K_kJ_mol": {"ωB97M-V": -42.7, "PW6B95-D3(BJ)": -36.7, "PBE0-D3(BJ)": -35.0, "r²SCAN-D4": -38.7, "CCSD(T)": -46.5, "range": "11.5 kJ/mol, 29% of their mean size", "signs": "agree"}, "of_which_zero_point_kJ_mol": -9.9, "reaction_entropy_at_298_K_J_mol_K": -25.5, "ωB97M-V_reaction_free_energy_at_1_bar_kJ_mol": {"100 °C": -32.5, "200 °C": -29.2, "300 °C": -25.8, "400 °C": -22.4}, "paths": [{"whole_spin": "singlet", "tries": 176, "path": "The lowest found. A lower one may exist.", "stages": [{"saddle_between": "the reactants' complex and the products' complex, by descents on the potential, whose saddle is like this one", "imaginary_mode_cm-1": "879i", "enthalpy_over_the_free_reactants_at_298_K_kJ_mol": {"ωB97M-V": -14.5, "PW6B95-D3(BJ)": -8.7, "PBE0-D3(BJ)": -15.7, "r²SCAN-D4": -23.1, "range": "14.4 kJ/mol, 93% of their mean size", "signs": "agree"}, "of_which_zero_point_kJ_mol": -9.6, "entropy_at_298_K_J_mol_K": -176.7, "parting": ["W–Cl 2.76 Å, order 0.43", "H–O 1.27 Å, order 0.33"], "forming": ["W–O 1.98 Å, order 0.78", "H–Cl 1.50 Å, order 0.59"], "charge_on_the_first_reactants_atoms_e": -0.14, "structure_Å": "W 0.00 0.00 0.00; Cl -1.77 0.93 -1.17; Cl 1.38 1.56 -0.88; Cl -0.83 1.80 1.92; Cl 1.55 -0.53 1.60; O 0.21 -1.32 -0.99; C -2.09 -2.97 0.88; H -1.63 -3.30 1.83; H -1.35 -3.10 0.08; H -2.95 -3.62 0.66; C -2.55 -1.53 0.99; H -2.98 -1.19 0.03; C -3.54 -1.28 2.11; H -3.84 -0.22 2.15; H -4.45 -1.89 1.95; H -3.10 -1.57 3.08; O -1.39 -0.69 1.23; H -1.44 0.43 1.83"}], "lowest_complexes_found": [{"what": "the reactants' complex", "enthalpy_over_the_free_reactants_at_298_K_kJ_mol": {"ωB97M-V": -83.4, "PW6B95-D3(BJ)": -77.7, "PBE0-D3(BJ)": -75.0, "r²SCAN-D4": -75.8, "range": "8.4 kJ/mol, 11% of their mean size", "signs": "agree"}, "entropy_at_298_K_J_mol_K": -161.6, "parting": ["W–Cl 2.31 Å, order 1.04", "H–O 0.97 Å, order 0.94"], "forming": ["W–O 2.34 Å, order 0.25", "H–Cl 2.83 Å, order 0.00"], "charge_on_the_first_reactants_atoms_e": -0.19}]}], "rates": {"°C": [100, 200, 300, 400], "log10_rate_constant_cm3_per_molecule_and_s": {"ωB97M-V": [-13.7, -14.0, -14.2, -14.3], "PW6B95-D3(BJ)": [-14.5, -14.7, -14.7, -14.8], "PBE0-D3(BJ)": [-13.5, -13.9, -14.1, -14.2], "r²SCAN-D4": [-12.5, -13.1, -13.4, -13.6], "range": [2.0, 1.6, 1.3, 1.2]}, "ωB97M-V_log10_chance_per_collision": [-4.2, -4.6, -4.8, -4.9], "ωB97M-V_limited_at_300_°C_by": "a saddle", "ωB97M-V_tunnelling_factor_at_the_highest_saddle": [1.0, 1.0, 1.0, 1.0]}, "doubts": ["Some of these results are doubtful; see the notes after them."], "notes_on_the_results": {"doubts": ["Its highest saddle lies below the free reactants in electronic energy, where transition-state theory overstates the rate. No barrier was sought on the way into the complex before it."]}, "run_times": ["search over shapes, conformers and spins, with the learned potential OrbMol-v2, 4 runs (2 to 16 atoms): 10 to 83 s each on 4 vCPUs (AMD EPYC, Intel Xeon).", "ωB97X-D3(BJ) relaxations and vibrations, and single points in four functionals, in PySCF, 2 runs (6 to 16 atoms): 356 to 4,622 s each on 8 vCPUs (AMD EPYC, Intel Xeon).", "ωB97X-D3(BJ) relaxations and vibrations, and single points in four functionals, in PySCF, 2 runs (2 to 12 atoms): 8 to 201 s each on 4 vCPUs (AMD EPYC).", "search for a reaction's path, with the learned potential OrbMol-v2, 2 runs (18 atoms): 366 to 481 s each on 16 vCPUs (AMD EPYC, Intel Xeon).", "ωB97X-D3(BJ) saddle search and vibrations, and single points in four functionals, in PySCF (18 atoms): 1,058 s on 16 vCPUs (AMD EPYC).", "ωB97X-D3(BJ) relaxation of a complex, its vibrations, and single points in four functionals, in PySCF (18 atoms): 1,852 s on 16 vCPUs (AMD EPYC).", "CCSD(T) in a triple-zeta basis, and MP2 in that and a quadruple-zeta one, in PySCF, 2 runs (6 to 12 atoms): 253 to 892 s each on 8 vCPUs (AMD EPYC, Intel Xeon).", "CCSD(T) in a triple-zeta basis, and MP2 in that and a quadruple-zeta one, in PySCF (16 atoms): 6,411 s on 32 vCPUs (Intel Xeon).", "CCSD(T) in a triple-zeta basis, and MP2 in that and a quadruple-zeta one, in PySCF (2 atoms): 4 s on 4 vCPUs (AMD EPYC)."]}